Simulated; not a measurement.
{"material": "P-3m1 CaCd₂P₂(10-11) on Pm-3m SrZrO₃(100)", "family": "junctions of semiconductors and insulators", "design": {"substrate": "SrZrO3 Pm-3m", "film": "CaCd2P2", "fit": 1}, "method": "One abrupt interface between two stoichiometric slabs in vacuum, at 0 K, with the film strained to the substrate. Indices are on the axes of each space group's standard setting. Each crystal was relaxed beforehand in r²SCAN+rVV10 in VASP. The learned potential PET-MAD ranked its faces and endings, and with D3 chose the arrangement, and but for magnetic metals and some other magnets set the film's thinning and inner displacements and each slab's far face, which DFT holds as they are. r²SCAN+rVV10 in our DFT code (PAW, 480 eV, dipole correction) relaxed up to 6 Å on each side of the interface, and the same atoms of each slab alone, for up to three pairs of endings. The values are those of the pair with the highest work of separation less the cost of its two cuts, which is the potential's less what the bare slabs gain in DFT. Band edges are those of the unstrained bulk crystals in HSE06, plus any spin–orbit shift from r²SCAN in VASP, lined up by the atoms' potentials in each slab's middle, and followed to the interface along any field there.", "check_against_measurements": {"summary": "The valence offsets were compared with published measurements on 103 pairs, whatever face was measured, and the conduction offsets on 40, many of them derived from measured gaps. They were 0.91 and 0.93 eV off (root mean square). Half of the valence offsets were within 0.38 eV, but 19 missed by over 1 eV, and the worst by 3.9 eV. Sorted afterwards, those with a face that is said to be made neutral by a partly filled plane, or with a warning of a field, did no better than predicting no change, and those with a gap of over 6 eV were about 1.2 eV off. The work and the dipole are unchecked. About a fifth of the library was added after this comparison: most of its magnets, ordered alloys and semimetals, every crystal of over 24 atoms, and those with Pr, Nd or a noble gas.", "properties": {"valence offset": {"bar": "missed, with a mean error in a change of 0.92 eV, against a bar of 0.35 and 1.76 for predicting no change", "least_change_taken_as_resolved": "0.95 eV"}, "conduction offset": {"bar": "missed, with a mean error in a change of 0.70 eV, against a bar of 0.35 and 1.42 for predicting no change", "least_change_taken_as_resolved": "0.95 eV"}}}, "warnings": ["Nothing tests how far the two crystals would react in time, or whether this interface could be grown. Other faces, endings or oxygen contents can give very different values."], "caution": "Some of these results are doubtful; see the notes after them.", "substrate": {"formula": "SrZrO3", "space_group": "Pm-3m", "lattice_lengths_A": [4.14, 4.14, 4.14], "face": "(100)", "cells_in_the_ending": 1, "outer_planes_before_relaxing": "ZrO₂, SrO at 2.1 Å", "on_the_relaxed_bare_face": "each element's outermost atom lies at a depth of 0.0 Å for O, 0.4 Å for Zr and 2.2 Å for Sr", "hse06_gap_eV": 4.85, "r2scan_rvv10_gap_without_spin_orbit_coupling_eV": 3.9, "spin_orbit_coupling_included": true, "bare_ionisation_energy_eV": 6.04, "bare_electron_affinity_eV": 1.19}, "film": {"formula": "CaCd2P2", "space_group": "P-3m1", "lattice_lengths_A": [4.277, 4.277, 7.011], "face": "(10-11)", "cells_in_the_ending": 1, "outer_planes_before_relaxing": "Cd, P at 0.7 Å, Ca at 1.0 Å, P at 1.3 Å", "on_the_relaxed_bare_face": "each element's outermost atom lies at a depth of 0.0 Å for Cd, 0.1 Å for P and 0.6 Å for Ca", "note": "The lattice lengths are the unstrained crystal's, and the bare levels the strained film's.", "hse06_gap_eV": 1.62, "r2scan_rvv10_gap_without_spin_orbit_coupling_eV": 1.33, "spin_orbit_coupling_included": true, "bare_ionisation_energy_eV": 4.45, "bare_electron_affinity_eV": 2.83}, "fit": "2 cells of CaCd₂P₂(10-11) on 4 of SrZrO₃(100), with [1-210] along [010], in 68.6 Å² and 170 atoms; the film is strained by +4.4% and −3.2% in the plane and −0.1% along its normal", "values": {"valence_offset_eV": 2.87, "conduction_offset_eV": -0.36, "work_of_separation_J_per_m2": 1.23, "shortest_distance_across_A": 2.34, "interface_dipole_eV": 1.28, "alignment": "straddling (type I), with the lower conduction edge in CaCd₂P₂ and the higher valence edge in CaCd₂P₂"}, "standard_errors": {"work_of_separation_J_per_m2": 0.03, "valence_offset_eV": 0.11, "conduction_offset_eV": 0.11, "interface_dipole_eV": 0.49, "shortest_distance_across_A": 0.04}, "definitions": {"valence_offset_eV": "The film's valence edge less the substrate's.", "conduction_offset_eV": "The film's conduction edge less the substrate's.", "work_of_separation_J_per_m2": "The energy to part the interface into two relaxed slabs, with the film still strained.", "shortest_distance_across_A": "The shortest distance between an atom of the substrate and one of the film.", "interface_dipole_eV": "How far joining raises the film's levels against the substrate's, from where a common vacuum level puts them.", "standard_errors": "Rough allowances for tied endings, a field in a slab, charge in r²SCAN's bands or a semimetal's gap on the k-mesh. They aren't statistical, and leave out the method's own error."}, "search": ["the learned potential PET-MAD, with D3's dispersion, relaxed 32 placings of 2 pairs of endings, and has a work of separation of 1.30 J/m² for this one", "SrZrO₃ ends, before relaxing and in one cell of its face, in ZrO₂, SrO at 2.1 Å", "CaCd₂P₂ ends, before relaxing and in one cell of its face, in Cd, P at 0.7 Å, Ca at 1.0 Å, P at 1.3 Å"], "other_endings": ["in the same DFT with SrZrO₃ ending in SrO, ZrO₂ at 2.1 Å, which ranks 0.04 J/m² behind: valence offset +3.09 eV, conduction offset −0.14 eV, dipole +2.25 eV and work of separation 1.17 J/m², with a bare ionisation energy of 5.30 eV for SrZrO₃ and Cd–O nearest across (its joined cell's furthest atom, of Ca, moved 0.56 Å)", "another pair of endings ties with the first, in this ranking or in the potential's alone, so its values could have come first"], "bonding": "shortest distance across 2.34 Å (Ca–O, the film's atom first); contacts within 1.17 times their covalent radii and 0.7 Å of both atoms' shortest: Ca–O 7.3 per nm² at 2.34–2.52 Å, P–Zr 4.4 per nm² at 2.73–3.19 Å, Cd–Zr 2.9 per nm² at 3.17–3.43 Å", "structure": {"cell_A": [[4.14, 0.0, 0.0], [0.0, 16.559, 0.0], [0.0, 0.0, 56.0]], "symbols": "Sr O Zr O O Sr O Zr O O Sr O Zr O O Sr O Zr O O Sr O Zr O O Sr O Zr O O Sr O Zr O O Sr O Zr O O Sr O Zr O O Sr O Zr O O Sr O Zr O O Sr O Zr O O Sr O Zr O O Sr O Zr O O Sr O Zr O O Sr O Zr O O Sr O Zr O O Sr O Zr O O Sr O Zr O O Sr O Zr O O Cd P Ca P Cd Cd P Ca P Cd Cd P Ca P Cd Cd P Ca P Cd Cd P Ca P Cd Cd P Ca P Cd Cd P Ca P Cd Cd P Ca P Cd Cd P Ca P Cd Cd P Ca P Cd Cd P Ca P Cd Cd P Ca P Cd Cd P Ca P Cd Cd P Ca P Cd", "substrate_atoms": 100, "positions_from_the_learned_potential_A": [[0.01, 0.01, 7.56], [2.05, 2.05, 7.24], [2.07, 2.07, 9.27], [4.14, 2.06, 9.33], [2.07, 16.56, 9.33], [4.14, 16.56, 11.46], [2.07, 2.07, 11.4], [2.07, 2.07, 13.46], [0.0, 2.07, 13.46], [2.07, 0.0, 13.46], [0.0, 0.0, 15.53], [2.07, 2.07, 15.53], [2.07, 2.07, 17.6], [0.0, 2.07, 17.6], [2.07, 0.0, 17.6], [0.0, 0.0, 19.67], [2.07, 2.07, 19.67], [2.07, 2.08, 21.73], [0.0, 1.99, 21.71], [2.07, 16.54, 21.96], [4.14, 16.46, 23.73], [2.1, 2.45, 23.78], [2.1, 2.0, 25.76], [0.03, 2.24, 25.7], [2.06, 16.53, 25.36], [0.01, 4.15, 7.56], [2.05, 6.19, 7.24], [2.07, 6.21, 9.27], [4.14, 6.2, 9.33], [2.07, 4.14, 9.33], [4.14, 4.14, 11.46], [2.07, 6.21, 11.4], [2.07, 6.21, 13.46], [0.0, 6.21, 13.46], [2.07, 4.14, 13.46], [0.0, 4.14, 15.53], [2.07, 6.21, 15.53], [2.07, 6.21, 17.6], [0.0, 6.21, 17.6], [2.07, 4.14, 17.6], [0.0, 4.14, 19.67], [2.07, 6.21, 19.67], [2.07, 6.19, 21.74], [0.01, 6.25, 21.75], [2.07, 4.14, 21.53], [0.02, 4.13, 23.77], [2.09, 5.88, 23.84], [2.09, 6.2, 25.84], [0.03, 5.95, 25.85], [2.09, 4.1, 26.19], [0.01, 8.29, 7.56], [2.05, 10.33, 7.24], [2.07, 10.35, 9.27], [4.14, 10.34, 9.33], [2.07, 8.28, 9.33], [4.14, 8.28, 11.46], [2.07, 10.35, 11.4], [2.07, 10.35, 13.46], [0.0, 10.35, 13.46], [2.07, 8.28, 13.46], [0.0, 8.28, 15.53], [2.07, 10.35, 15.53], [2.07, 10.35, 17.6], [0.0, 10.35, 17.6], [2.07, 8.28, 17.6], [0.0, 8.28, 19.67], [2.07, 10.35, 19.67], [2.06, 10.36, 21.71], [4.13, 10.26, 21.71], [2.07, 8.28, 21.99], [4.13, 8.32, 23.78], [2.04, 10.82, 23.74], [2.02, 10.41, 25.7], [4.12, 10.35, 25.28], [2.08, 8.27, 25.51], [0.01, 12.43, 7.56], [2.05, 14.47, 7.24], [2.07, 14.49, 9.27], [4.14, 14.48, 9.33], [2.07, 12.42, 9.33], [4.14, 12.42, 11.46], [2.07, 14.49, 11.4], [2.07, 14.49, 13.46], [0.0, 14.49, 13.46], [2.07, 12.42, 13.46], [0.0, 12.42, 15.53], [2.07, 14.49, 15.53], [2.07, 14.49, 17.6], [0.0, 14.49, 17.6], [2.07, 12.42, 17.6], [0.0, 12.42, 19.67], [2.07, 14.49, 19.67], [2.06, 14.45, 21.71], [4.13, 14.54, 21.75], [2.08, 12.41, 21.44], [4.1, 12.4, 23.73], [2.04, 14.02, 23.77], [2.03, 14.42, 25.72], [4.12, 14.5, 25.4], [2.11, 12.41, 26.3], [0.17, 1.8, 48.76], [2.24, 0.33, 48.63], [0.17, 14.8, 48.2], [2.24, 12.65, 48.11], [2.24, 3.24, 47.12], [2.24, 0.05, 46.05], [0.17, 15.19, 45.28], [2.24, 13.02, 44.97], [2.24, 2.54, 44.66], [0.17, 1.14, 44.0], [0.17, 14.73, 42.74], [2.24, 13.35, 42.03], [2.24, 2.89, 41.73], [0.17, 0.71, 41.43], [2.24, 15.89, 40.72], [2.24, 12.92, 39.47], [2.24, 3.26, 38.76], [0.17, 1.08, 38.46], [2.24, 15.46, 38.16], [0.17, 14.08, 37.45], [2.24, 2.84, 36.19], [0.17, 1.46, 35.49], [2.24, 15.84, 35.19], [0.17, 13.65, 34.89], [2.24, 12.28, 34.18], [0.17, 1.03, 32.92], [2.25, 16.19, 32.27], [0.19, 13.99, 31.94], [0.16, 3.59, 31.66], [2.23, 2.33, 30.9], [2.26, 15.56, 29.82], [0.21, 14.37, 28.8], [0.03, 4.06, 27.43], [2.2, 1.72, 28.45], [0.14, 0.32, 28.14], [2.24, 10.08, 48.76], [0.17, 8.61, 48.63], [2.24, 6.52, 48.2], [0.17, 4.37, 48.11], [0.17, 11.52, 47.12], [0.17, 8.33, 46.05], [2.24, 6.91, 45.28], [0.17, 4.74, 44.97], [0.17, 10.82, 44.66], [2.24, 9.42, 44.0], [2.24, 6.45, 42.74], [0.17, 5.07, 42.03], [0.17, 11.17, 41.73], [2.24, 8.99, 41.43], [0.17, 7.61, 40.72], [0.17, 4.64, 39.47], [0.17, 11.54, 38.76], [2.24, 9.36, 38.46], [0.17, 7.18, 38.16], [2.24, 5.8, 37.45], [0.17, 11.12, 36.19], [2.24, 9.74, 35.49], [0.17, 7.56, 35.19], [2.24, 5.37, 34.89], [0.17, 4.0, 34.18], [2.24, 9.31, 32.92], [0.16, 7.89, 32.23], [2.23, 5.66, 31.98], [2.27, 11.82, 31.63], [0.2, 10.42, 30.87], [0.14, 7.05, 29.82], [2.2, 6.09, 28.73], [2.27, 12.27, 28.62], [0.19, 10.12, 28.31], [2.27, 8.61, 28.25]], "relaxed_positions_A": [[0.01, 0.01, 7.56], [2.05, 2.05, 7.24], [2.07, 2.07, 9.27], [4.14, 2.06, 9.33], [2.07, 16.56, 9.33], [4.14, 16.56, 11.46], [2.07, 2.07, 11.4], [2.07, 2.07, 13.46], [0.0, 2.07, 13.46], [2.07, 0.0, 13.46], [0.0, 0.0, 15.53], [2.07, 2.07, 15.53], [2.07, 2.07, 17.6], [0.0, 2.07, 17.6], [2.07, 0.0, 17.6], [0.0, 0.0, 19.67], [2.07, 2.07, 19.67], [2.07, 2.07, 21.73], [0.0, 2.0, 21.7], [2.07, 16.54, 21.96], [4.13, 16.46, 23.75], [2.11, 2.43, 23.78], [2.1, 2.0, 25.76], [0.03, 2.24, 25.71], [2.06, 16.52, 25.4], [0.01, 4.15, 7.56], [2.05, 6.19, 7.24], [2.07, 6.21, 9.27], [4.14, 6.2, 9.33], [2.07, 4.14, 9.33], [4.14, 4.14, 11.46], [2.07, 6.21, 11.4], [2.07, 6.21, 13.46], [0.0, 6.21, 13.46], [2.07, 4.14, 13.46], [0.0, 4.14, 15.53], [2.07, 6.21, 15.53], [2.07, 6.21, 17.6], [0.0, 6.21, 17.6], [2.07, 4.14, 17.6], [0.0, 4.14, 19.67], [2.07, 6.21, 19.67], [2.07, 6.19, 21.75], [0.0, 6.24, 21.74], [2.06, 4.14, 21.54], [0.02, 4.13, 23.79], [2.1, 5.9, 23.84], [2.09, 6.21, 25.85], [0.03, 5.95, 25.85], [2.09, 4.1, 26.18], [0.01, 8.29, 7.56], [2.05, 10.33, 7.24], [2.07, 10.35, 9.27], [4.14, 10.34, 9.33], [2.07, 8.28, 9.33], [4.14, 8.28, 11.46], [2.07, 10.35, 11.4], [2.07, 10.35, 13.46], [0.0, 10.35, 13.46], [2.07, 8.28, 13.46], [0.0, 8.28, 15.53], [2.07, 10.35, 15.53], [2.07, 10.35, 17.6], [0.0, 10.35, 17.6], [2.07, 8.28, 17.6], [0.0, 8.28, 19.67], [2.07, 10.35, 19.67], [2.06, 10.36, 21.72], [4.13, 10.24, 21.69], [2.07, 8.27, 21.99], [4.13, 8.3, 23.79], [2.04, 10.84, 23.73], [2.01, 10.41, 25.69], [4.11, 10.34, 25.27], [2.08, 8.28, 25.54], [0.01, 12.43, 7.56], [2.05, 14.47, 7.24], [2.07, 14.49, 9.27], [4.14, 14.48, 9.33], [2.07, 12.42, 9.33], [4.14, 12.42, 11.46], [2.07, 14.49, 11.4], [2.07, 14.49, 13.46], [0.0, 14.49, 13.46], [2.07, 12.42, 13.46], [0.0, 12.42, 15.53], [2.07, 14.49, 15.53], [2.07, 14.49, 17.6], [0.0, 14.49, 17.6], [2.07, 12.42, 17.6], [0.0, 12.42, 19.67], [2.07, 14.49, 19.67], [2.06, 14.45, 21.72], [4.13, 14.55, 21.73], [2.08, 12.41, 21.44], [4.09, 12.41, 23.75], [2.03, 14.02, 23.77], [2.02, 14.42, 25.73], [4.11, 14.5, 25.4], [2.12, 12.41, 26.31], [0.2, 1.77, 48.8], [2.27, 0.31, 48.67], [0.2, 14.78, 48.24], [2.27, 12.63, 48.15], [2.27, 3.21, 47.17], [2.27, 0.03, 46.1], [0.2, 15.17, 45.32], [2.27, 13.0, 45.02], [2.27, 2.52, 44.71], [0.2, 1.11, 44.04], [0.2, 14.71, 42.78], [2.27, 13.33, 42.07], [2.27, 2.87, 41.78], [0.2, 0.69, 41.48], [2.27, 15.87, 40.77], [2.27, 12.9, 39.51], [2.27, 3.24, 38.8], [0.2, 1.06, 38.5], [2.27, 15.44, 38.2], [0.2, 14.06, 37.49], [2.27, 2.81, 36.24], [0.2, 1.43, 35.53], [2.27, 15.81, 35.23], [0.2, 13.63, 34.93], [2.27, 12.25, 34.22], [0.2, 1.01, 32.97], [2.28, 16.16, 32.3], [0.22, 13.98, 32.0], [0.18, 3.59, 31.69], [2.25, 2.31, 30.94], [2.28, 15.57, 29.84], [0.25, 14.4, 28.76], [0.03, 4.06, 27.46], [2.21, 1.74, 28.47], [0.14, 0.33, 28.1], [2.27, 10.05, 48.8], [0.2, 8.59, 48.67], [2.27, 6.5, 48.24], [0.2, 4.35, 48.15], [0.2, 11.49, 47.17], [0.2, 8.31, 46.1], [2.27, 6.89, 45.32], [0.2, 4.72, 45.02], [0.2, 10.8, 44.71], [2.27, 9.39, 44.04], [2.27, 6.43, 42.78], [0.2, 5.05, 42.07], [0.2, 11.15, 41.78], [2.27, 8.97, 41.48], [0.2, 7.59, 40.77], [0.2, 4.62, 39.51], [0.2, 11.52, 38.8], [2.27, 9.34, 38.5], [0.2, 7.16, 38.2], [2.27, 5.78, 37.49], [0.2, 11.09, 36.24], [2.27, 9.71, 35.53], [0.2, 7.53, 35.23], [2.27, 5.35, 34.93], [0.2, 3.97, 34.22], [2.27, 9.29, 32.97], [0.19, 7.88, 32.25], [2.25, 5.66, 32.05], [2.3, 11.82, 31.66], [0.23, 10.41, 30.9], [0.17, 7.03, 29.85], [2.22, 6.1, 28.74], [2.3, 12.27, 28.64], [0.23, 10.13, 28.32], [2.3, 8.62, 28.28]], "largest_force_eV_per_A": 0.022}, "notes_on_the_results": {"warnings": ["The joined cell has rearranged, moving an atom of Ca in CaCd₂P₂ by 1.2 Å, and another search could end elsewhere."]}, "run_times": ["structure search with the learned potential PET-MAD and D3 (170 atoms): 654 s on 16 vCPUs (AMD EPYC).", "r²SCAN+rVV10 potentials and edges of a bulk crystal in our DFT code, 2 runs (5 atoms): 4 to 6 s each on 16 vCPUs (AMD EPYC).", "HSE06 band edges of a bulk crystal in our DFT code, 2 runs (5 atoms): 7 to 10 s each on 16 vCPUs (AMD EPYC).", "r²SCAN+rVV10 relaxation of a slab in our DFT code, 5 runs (70 to 170 atoms): 135 to 1,939 s each on 16 vCPUs (Intel Xeon).", "r²SCAN+rVV10 single point of a slab in our DFT code, 5 runs (70 to 170 atoms): 47 to 449 s each on 16 vCPUs (AMD EPYC)."]}